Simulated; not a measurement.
{"reaction": "PtCl2(CO)2 + H2O → PtH(OH)Cl2(CO)2", "what": "Oxidative addition in the gas: the metal inserts into the O–H bond of H2O.", "about": "One reaction of two uncharged molecules in the gas. The first is a precursor for atomic layer or chemical vapour deposition, a fragment of one or the product of its earlier exchanges, and the other a co-reactant, etchant, by-product or radical that it may meet. Such reactions run where doses overlap, and are only analogues of those on a surface. The reaction was listed by rule, so the same pair may react faster in another way, and its molecules may never have been made. Each is taken as a monomer, though some, such as BH3 and many of Al's, dimerise. Formulas show which atoms are joined, and no multiple bonds.", "method": {"program": "PySCF 2.15.1, in Gaussian basis sets with density fitting. Elements beyond Kr have scalar-relativistic core potentials, and lighter ones no relativity.", "search": "The learned potential OrbMol-v2 searched each molecule's shapes, conformers and spins. It sought the path from random guesses with the bonds half made, and by drawing the free molecules together, and followed each saddle down on both sides. Isomers of one complex are taken to interconvert freely.", "structures": "The lowest few forms of each molecule and the lowest path's saddles were relaxed in ωB97X-D3(BJ), in def2-TZVP with def2-SVP on C and H. So were that path's intermediates, and the reactants' complex and the deepest one where the potential binds them by over 34 kJ/mol, in one whole spin. That functional also gave the harmonic vibrations (by finite differences), the dipoles, the Mayer bond orders and the Hirshfeld charges, whose free atoms are spherical, spin-restricted Hartree–Fock ones.", "energies": "Single points on those structures in def2-TZVPD, with no counterpoise correction. ωB97M-V is the main method, and each molecule has the spin that is lowest in it. Open shells are unrestricted, and so is a singlet saddle, pair's complex or molecule with a partly filled d shell, where ωB97X-D3(BJ) finds that lower. Those states were tested for stability only in that functional, from which the others start. The d⁰ molecules of Cr, Ru and Os were tested too, unless a doubt says otherwise, but are taken as open shells only where all four functionals prefer that by 8 kJ/mol or more, since exact exchange favours it. Other singlet molecules are restricted and untested. r²SCAN has no exact exchange, and usually puts barriers too low. Spin–orbit coupling is left out, but for the levels of free O, OH and halogen atoms, which are from separate first-order PBE0 runs in our DFT code.", "CCSD(T)": "On restricted Hartree–Fock orbitals with a frozen core, in def2-TZVPP, plus MP2's change on going to def2-QZVPP. It isn't extrapolated to a complete basis. Transition metals' outer s and p shells, and the d shells of Ga to Br and In to I, are correlated in these valence bases with no counterpoise correction, which overbinds their saddles and complexes (by up to 26 kJ/mol, or 39%, in a few tests in MP2).", "thermal_terms": "Ideal gases at 1 bar, of rigid rotors with unscaled harmonic vibrations, each in one conformer. The entropy of modes under about 100 cm⁻¹ is damped by Grimme's formula. All the methods share these terms.", "rates": "Transition-state theory from the free reactants over each saddle, with Eckart's tunnelling. That is in series with their meeting, as hard spheres 5 Å across, and with the products' parting, by detailed balance with such a meeting (or for a single product, with its falling apart at kT/h). They're forward rates, in the limit of high pressure, with any complex in a steady state. An error of 10 kJ/mol changes one eightfold at 300 °C. The shared entropies' error can be tenfold too, and isn't in the spread."}, "known_errors": ["Against measurements on small molecules, ωB97M-V missed three of our five marks. Its reaction enthalpies are off by 7 kJ/mol on average (8%) in 27 cases with no transition metal, which passed, and by 20 (24%) in 14 with one, which missed. Its 16 rates of abstraction are off threefold on average, which passed. Its 12 other rates are off twentyfold, and their changes between like cases by 106%, which missed. The worst are its only two of transition metals: Ti(NMe2)4 with NH3 is ten million times too slow, for no known reason, and Fe(CO)4 with H2, which changes spin, 20,000 times too fast. Its 20 activation energies are off by 7 kJ/mol (42%), which missed. In that order CCSD(T), which lacks that Ti case, is off by 6%, 16%, elevenfold, eightfold and 21%. Four more cases have no calculated rate. Nearly all the rates are of silanes and germanes, and none is of Mo, W, Ru, Rh or Ir, nor of an exchange between centres, a silylation, an addition to an oxo or a transfer of O.", "In 47 random cases with a rate, most of them small, a separate search from other random starts gave one over ten times higher in 1 (2%), by 300,000 times, and over ten times lower in 2.", "DFT refines only the potential's lowest saddle for a stage, unless that fails. "], "molecules": {"PtCl2(CO)2": {"spin": "singlet", "charges_e": ["Pt +0.33"], "dipole_D": 5.68, "symmetry_number": 2}, "H2O": {"spin": "singlet", "reacting_bonds": ["O–H 0.96 Å, order 1.00"], "dipole_D": 2.05, "symmetry_number": 2}, "PtH(OH)Cl2(CO)2": {"search": "This form is from a further search, which made its ligands change places. It's 11 kJ/mol under the first search's in ωB97M-V, from which the path was sought.", "spin": "singlet", "reacting_bonds": ["Pt–O 1.96 Å, order 0.83", "Pt–H 1.53 Å, order 0.85"], "charges_e": ["Pt +0.49"], "dipole_D": 3.62, "symmetry_number": 1}}, "the_parted_bond_in_the_product": "O–H 2.46 Å, order 0.02", "reaction_enthalpy_at_298_K_kJ_mol": {"ωB97M-V": 179.3, "PW6B95-D3(BJ)": 190.7, "PBE0-D3(BJ)": 189.9, "r²SCAN-D4": 173.4, "CCSD(T)": 176.5, "range": "17.3 kJ/mol, 10% of their mean size", "signs": "agree"}, "of_which_zero_point_kJ_mol": 3.1, "reaction_entropy_at_298_K_J_mol_K": -133.1, "ωB97M-V_reaction_free_energy_at_1_bar_kJ_mol": {"100 °C": 229.3, "200 °C": 242.8, "300 °C": 256.2, "400 °C": 269.5}, "paths": [{"whole_spin": "singlet", "tries": 256, "path": "The lowest found. A lower one may exist.", "stages": [{"saddle_between": "the reactants' complex and the product, by descents in DFT", "imaginary_mode_cm-1": "1311i", "enthalpy_over_the_free_reactants_at_298_K_kJ_mol": {"ωB97M-V": 268.2, "PW6B95-D3(BJ)": 271.2, "PBE0-D3(BJ)": 263.2, "r²SCAN-D4": 240.7, "CCSD(T)": 261.3, "range": "30.5 kJ/mol, 12% of their mean size", "signs": "agree"}, "of_which_zero_point_kJ_mol": -1.9, "entropy_at_298_K_J_mol_K": -140.9, "parting": ["O–H 1.45 Å, order 0.31"], "forming": ["Pt–O 2.03 Å, order 0.65", "Pt–H 1.61 Å, order 0.58"], "charge_on_the_first_reactants_atoms_e": 0.06, "structure_Å": "Pt 0.00 0.00 0.00; C -0.36 1.89 -0.18; O -0.56 3.00 -0.22; C -1.40 -0.59 -1.22; O -2.23 -0.97 -1.87; Cl -2.00 0.13 1.56; Cl 1.64 0.56 1.50; O 0.72 -1.90 0.01; H 1.28 -1.92 0.80; H 1.20 -0.77 -0.76"}], "lowest_complexes_found": [{"what": "the reactants' complex", "enthalpy_over_the_free_reactants_at_298_K_kJ_mol": {"ωB97M-V": -22.2, "PW6B95-D3(BJ)": -19.4, "PBE0-D3(BJ)": -19.7, "r²SCAN-D4": -20.1, "range": "2.8 kJ/mol, 14% of their mean size", "signs": "agree"}, "entropy_at_298_K_J_mol_K": -108.7, "parting": ["O–H 0.97 Å, order 0.97"], "forming": ["Pt–O 3.31 Å, order 0.07", "Pt–H 3.07 Å, order 0.00"], "charge_on_the_first_reactants_atoms_e": 0.02}]}], "rates": {"°C": [100, 200, 300, 400], "log10_rate_constant_cm3_per_molecule_and_s": {"ωB97M-V": [-50.8, -42.9, -37.7, -34.1], "PW6B95-D3(BJ)": [-51.2, -43.3, -38.0, -34.3], "PBE0-D3(BJ)": [-50.1, -42.4, -37.3, -33.7], "r²SCAN-D4": [-46.9, -39.9, -35.2, -31.9], "CCSD(T)": [-49.8, -42.2, -37.1, -33.5], "range": [4.3, 3.4, 2.8, 2.4]}, "ωB97M-V_log10_chance_per_collision": [-41.5, -33.7, -28.6, -24.9], "ωB97M-V_limited_at_300_°C_by": "a saddle", "ωB97M-V_tunnelling_factor_at_the_highest_saddle": [3.8, 2.1, 1.6, 1.4]}, "doubts": ["A single product has to lose its energy in collisions, so at a reactor's low pressure the rate can be far lower, or the product may fall apart in another way."], "run_times": ["search over shapes, conformers and spins, with the learned potential OrbMol-v2, 3 runs (3 to 10 atoms): 13 to 58 s each on 4 vCPUs (AMD EPYC, Intel Xeon).", "ωB97X-D3(BJ) relaxations and vibrations, and single points in four functionals, in PySCF, 3 runs (7 to 10 atoms): 593 to 2,332 s each on 16 vCPUs (AMD EPYC, Intel Xeon).", "ωB97X-D3(BJ) relaxations and vibrations, and single points in four functionals, in PySCF (3 atoms): 18 s on 4 vCPUs (AMD EPYC).", "ωB97X-D3(BJ) relaxations and vibrations, and single points in four functionals, in PySCF (10 atoms): 1,638 s on 8 vCPUs (AMD EPYC).", "search for a reaction's path, with the learned potential OrbMol-v2, 3 runs (10 atoms): 147 to 490 s each on 16 vCPUs (AMD EPYC).", "ωB97X-D3(BJ) saddle search and vibrations, and single points in four functionals, in PySCF (10 atoms): 2,407 s on 8 vCPUs (Intel Xeon).", "ωB97X-D3(BJ) relaxation of a complex, its vibrations, and single points in four functionals, in PySCF (10 atoms): 1,492 s on 8 vCPUs (Intel Xeon).", "CCSD(T) in a triple-zeta basis, and MP2 in that and a quadruple-zeta one, in PySCF, 3 runs (7 to 10 atoms): 822 to 3,112 s each on 16 vCPUs (AMD EPYC).", "CCSD(T) in a triple-zeta basis, and MP2 in that and a quadruple-zeta one, in PySCF (3 atoms): 5 s on 4 vCPUs (AMD EPYC).", "search for forms with the ligands in other places, with the learned potential OrbMol-v2 (10 atoms): 31 s on 4 vCPUs (AMD EPYC)."]}